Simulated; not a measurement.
{"reaction": "SiBr3Cl + HCl → SiBr2Cl2 + HBr", "what": "Protolysis in the gas: the Cl of HCl takes the place of Br on Si, and that leaves with its H.", "about": "One reaction of two uncharged molecules in the gas. The first is a precursor for atomic layer or chemical vapour deposition, a fragment of one or the product of its earlier exchanges, and the other a co-reactant, etchant, by-product or radical that it may meet. Such reactions run where doses overlap, and are only analogues of those on a surface. The reaction was listed by rule, so the same pair may react faster in another way, and its molecules may never have been made. Each is taken as a monomer, though some, such as BH3 and many of Al's, dimerise. Formulas show which atoms are joined, and no multiple bonds.", "method": {"program": "PySCF 2.15.1, in Gaussian basis sets with density fitting. Elements beyond Kr have scalar-relativistic core potentials, and lighter ones no relativity.", "search": "The learned potential OrbMol-v2 searched each molecule's shapes, conformers and spins. It sought the path from random guesses with the bonds half made, and by drawing the free molecules together, and followed each saddle down on both sides. Isomers of one complex are taken to interconvert freely.", "structures": "The lowest few forms of each molecule and the lowest path's saddles were relaxed in ωB97X-D3(BJ), in def2-TZVP with def2-SVP on C and H. So were that path's intermediates, and the reactants' complex and the deepest one where the potential binds them by over 34 kJ/mol, in one whole spin. That functional also gave the harmonic vibrations (by finite differences), the dipoles, the Mayer bond orders and the Hirshfeld charges, whose free atoms are spherical, spin-restricted Hartree–Fock ones.", "energies": "Single points on those structures in def2-TZVPD, with no counterpoise correction. ωB97M-V is the main method, and each molecule has the spin that is lowest in it. Open shells are unrestricted, and so is a singlet saddle, pair's complex or molecule with a partly filled d shell, where ωB97X-D3(BJ) finds that lower. Those states were tested for stability only in that functional, from which the others start. The d⁰ molecules of Cr, Ru and Os were tested too, unless a doubt says otherwise, but are taken as open shells only where all four functionals prefer that by 8 kJ/mol or more, since exact exchange favours it. Other singlet molecules are restricted and untested. r²SCAN has no exact exchange, and usually puts barriers too low. Spin–orbit coupling is left out, but for the levels of free O, OH and halogen atoms, which are from separate first-order PBE0 runs in our DFT code.", "CCSD(T)": "On restricted Hartree–Fock orbitals with a frozen core, in def2-TZVPP, plus MP2's change on going to def2-QZVPP. It isn't extrapolated to a complete basis. Transition metals' outer s and p shells, and the d shells of Ga to Br and In to I, are correlated in these valence bases with no counterpoise correction, which overbinds their saddles and complexes (by up to 26 kJ/mol, or 39%, in a few tests in MP2).", "thermal_terms": "Ideal gases at 1 bar, of rigid rotors with unscaled harmonic vibrations, each in one conformer. The entropy of modes under about 100 cm⁻¹ is damped by Grimme's formula. All the methods share these terms.", "rates": "Transition-state theory from the free reactants over each saddle, with Eckart's tunnelling. That is in series with their meeting, as hard spheres 5 Å across, and with the products' parting, by detailed balance with such a meeting (or for a single product, with its falling apart at kT/h). They're forward rates, in the limit of high pressure, with any complex in a steady state. An error of 10 kJ/mol changes one eightfold at 300 °C. The shared entropies' error can be tenfold too, and isn't in the spread."}, "known_errors": ["Against measurements on small molecules, ωB97M-V missed three of our five marks. Its reaction enthalpies are off by 7 kJ/mol on average (8%) in 27 cases with no transition metal, which passed, and by 20 (24%) in 14 with one, which missed. Its 16 rates of abstraction are off threefold on average, which passed. Its 12 other rates are off twentyfold, and their changes between like cases by 106%, which missed. The worst are its only two of transition metals: Ti(NMe2)4 with NH3 is ten million times too slow, for no known reason, and Fe(CO)4 with H2, which changes spin, 20,000 times too fast. Its 20 activation energies are off by 7 kJ/mol (42%), which missed. In that order CCSD(T), which lacks that Ti case, is off by 6%, 16%, elevenfold, eightfold and 21%. Four more cases have no calculated rate. Nearly all the rates are of silanes and germanes, and none is of Mo, W, Ru, Rh or Ir, nor of an exchange between centres, a silylation, an addition to an oxo or a transfer of O.", "In 47 random cases with a rate, most of them small, a separate search from other random starts gave one over ten times higher in 1 (2%), by 300,000 times, and over ten times lower in 2.", "DFT refines only the potential's lowest saddle for a stage, unless that fails. "], "molecules": {"SiBr3Cl": {"spin": "singlet", "reacting_bonds": ["Si–Br 2.18 Å, order 1.25"], "charges_e": ["Si +0.28"], "dipole_D": 0.1, "symmetry_number": 3}, "HCl": {"spin": "singlet", "reacting_bonds": ["H–Cl 1.28 Å, order 0.99"], "dipole_D": 1.26, "symmetry_number": 1}, "SiBr2Cl2": {"spin": "singlet", "reacting_bonds": ["Si–Cl 2.02 Å, order 1.26"], "charges_e": ["Si +0.30"], "dipole_D": 0.11, "symmetry_number": 2}, "HBr": {"spin": "singlet", "reacting_bonds": ["H–Br 1.42 Å, order 0.99"], "dipole_D": 0.95, "symmetry_number": 1}}, "reaction_enthalpy_at_298_K_kJ_mol": {"ωB97M-V": -6.9, "PW6B95-D3(BJ)": -5.4, "PBE0-D3(BJ)": -4.5, "r²SCAN-D4": -7.1, "CCSD(T)": -5.1, "range": "2.6 kJ/mol, of values near zero", "signs": "agree"}, "of_which_zero_point_kJ_mol": -0.4, "reaction_entropy_at_298_K_J_mol_K": 4.7, "ωB97M-V_reaction_free_energy_at_1_bar_kJ_mol": {"100 °C": -8.8, "200 °C": -9.4, "300 °C": -10.1, "400 °C": -10.8}, "paths": [{"whole_spin": "singlet", "tries": 192, "path": "The lowest found. A lower one may exist.", "stages": [{"saddle_between": "the reactants' complex and the products' complex, by descents in DFT", "imaginary_mode_cm-1": "407i", "enthalpy_over_the_free_reactants_at_298_K_kJ_mol": {"ωB97M-V": 163.2, "PW6B95-D3(BJ)": 154.2, "PBE0-D3(BJ)": 145.3, "r²SCAN-D4": 144.5, "CCSD(T)": 171.1, "range": "26.6 kJ/mol, 17% of their mean size", "signs": "agree"}, "of_which_zero_point_kJ_mol": -1.2, "entropy_at_298_K_J_mol_K": -142.5, "parting": ["Si–Br 2.51 Å, order 0.74", "H–Cl 1.41 Å, order 0.66"], "forming": ["Si–Cl 2.33 Å, order 0.69", "H–Br 1.86 Å, order 0.30"], "charge_on_the_first_reactants_atoms_e": -0.17, "structure_Å": "Cl 0.00 0.00 0.00; Si 0.31 -1.91 0.77; Br 1.39 -3.96 1.72; Br -0.95 -1.74 2.56; Br -0.36 -3.06 -0.97; Cl 2.55 -1.30 0.91; H 2.63 -2.61 1.42"}]}], "rates": {"°C": [100, 200, 300, 400], "log10_rate_constant_cm3_per_molecule_and_s": {"ωB97M-V": [-36.7, -31.7, -28.5, -26.1], "PW6B95-D3(BJ)": [-35.4, -30.7, -27.6, -25.4], "PBE0-D3(BJ)": [-34.2, -29.7, -26.8, -24.7], "r²SCAN-D4": [-34.1, -29.7, -26.7, -24.7], "CCSD(T)": [-37.8, -32.6, -29.2, -26.7], "range": [3.7, 2.9, 2.5, 2.0]}, "ωB97M-V_log10_chance_per_collision": [-27.3, -22.4, -19.1, -16.8], "ωB97M-V_limited_at_300_°C_by": "a saddle", "ωB97M-V_tunnelling_factor_at_the_highest_saddle": [1.1, 1.1, 1.0, 1.0]}, "run_times": ["search over shapes, conformers and spins, with the learned potential OrbMol-v2, 4 runs (2 to 5 atoms): 10 to 14 s each on 4 vCPUs (AMD EPYC, Intel Xeon).", "ωB97X-D3(BJ) relaxations and vibrations, and single points in four functionals, in PySCF, 2 runs (5 atoms): 172 to 250 s each on 8 vCPUs (AMD EPYC).", "ωB97X-D3(BJ) relaxations and vibrations, and single points in four functionals, in PySCF, 2 runs (2 atoms): 8 to 10 s each on 4 vCPUs (AMD EPYC).", "search for a reaction's path, with the learned potential OrbMol-v2, 2 runs (7 atoms): 142 to 212 s each on 16 vCPUs (AMD EPYC).", "ωB97X-D3(BJ) saddle search and vibrations, and single points in four functionals, in PySCF (7 atoms): 1,826 s on 8 vCPUs (AMD EPYC).", "CCSD(T) in a triple-zeta basis, and MP2 in that and a quadruple-zeta one, in PySCF, 2 runs (5 to 7 atoms): 273 to 914 s each on 16 vCPUs (AMD EPYC).", "CCSD(T) in a triple-zeta basis, and MP2 in that and a quadruple-zeta one, in PySCF, 2 runs (2 atoms): 4 to 6 s each on 4 vCPUs (AMD EPYC).", "CCSD(T) in a triple-zeta basis, and MP2 in that and a quadruple-zeta one, in PySCF (5 atoms): 506 s on 8 vCPUs (AMD EPYC)."]}